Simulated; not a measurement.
{"material": "Pm-3m YMg(100) on I-4 ZnGa₂S₄(100)", "family": "metals on semiconductors and insulators", "design": {"substrate": "ZnGa2S4", "film": "YMg", "fit": 1}, "method": "One abrupt interface between two stoichiometric slabs in vacuum, at 0 K, with the film strained to the substrate. Indices are on the axes of each space group's standard setting. Each crystal was relaxed beforehand in r²SCAN+rVV10 in VASP. The learned potential PET-MAD ranked its faces and endings, and with D3 chose the arrangement, and but for magnetic metals and some other magnets set the film's thinning and inner displacements and each slab's far face, which DFT holds as they are. r²SCAN+rVV10 in our DFT code (PAW, 480 eV, dipole correction) relaxed up to 6 Å on each side of the interface, and the same atoms of each slab alone, for up to three pairs of endings. The values are those of the pair with the highest work of separation less the cost of its two cuts, which is the potential's less what the bare slabs gain in DFT. Band edges are those of the unstrained bulk crystals in HSE06, plus any spin–orbit shift from r²SCAN in VASP, lined up by the atoms' potentials in each slab's middle, and followed to the interface along any field there.", "check_against_measurements": {"summary": "The barriers were compared with published measurements on 249 pairs, whatever face was measured and with a pair's two barriers related by its measured gap, and were 0.45 eV off for electrons and 0.53 for holes (root mean square), with the largest misses on wide gaps. Their differences between two substrates under one metal beat predicting none, though for electrons only narrowly without the gaps of over 5 eV, but those between two metals on one substrate didn't: they were 0.44 eV off against 0.38, though 70% of those measured at 0.2 eV or more had the right sign. The works were compared with those of 62 pairs, mostly from liquid drops on ceramics or glass and then raised by 28% (the median by which the solid metals' calculated surface energies exceed their liquids' measured surface tensions), and were 0.76 J/m² too high on average, most of all on nitrides, SiC and diamond, and their differences were worse than predicting none (1.04 against 0.54 J/m²). The dipole is unchecked. Where two metals' barriers were calculated to differ by 0.65 eV or more, the measured difference was typically a third of that, so a ranking of metals is the calculation's, and may not hold in real contacts. The 25 electron barriers that were calculated at 0.6 eV or less, with 1.5 eV or more for holes, were 0.5 eV too low on average. About a fifth of the library was added after this comparison: most of its magnets, ordered alloys and semimetals, every crystal of over 24 atoms, and those with Pr, Nd or a noble gas. Eleven electron barriers with those metals, seven of them Cr's, were then 0.77 eV off, or 0.43 without Cr on BN, which was 2.2 eV too low. Three more were stopped unfinished.", "properties": {"electron barrier": {"bar": "missed, with an error in a change of substrate of 0.63 eV, against a bar of 0.40 and 1.31 for predicting no change", "least_change_taken_as_resolved": "0.65 eV"}, "hole barrier": {"bar": "missed, with an error in a change of substrate of 0.80 eV, against a bar of 0.40 and 1.71 for predicting no change", "least_change_taken_as_resolved": "0.8 eV"}}, "failed": {"a barrier's change between two metals on one substrate": "an error of 0.44 eV, against a bar of 0.40 and 0.38 for predicting no change", "work of separation": "an error in a change of 1.04 J/m², against a bar of 0.45 and 0.54 for predicting no change"}}, "known_limit": "Against measurements of liquid metals on crystals with a gap, this method's works of separation did worse than predicting no change. They are those of ideal, clean faces, and can be many times the measured ones, above all on diamond, SiC and nitrides. Our DFT code often warns that a k-mesh, which is shifted off Γ, lacks the crystal's symmetry. For 107 bulk crystals with that warning, the HSE06 gaps were within 0.1 eV of VASP's. Its effect on the slabs is untested.", "warnings": ["Nothing tests how far the two crystals would react in time, or whether this interface could be grown. Other faces, endings or oxygen contents can give very different values."], "caution": "Some of these results are doubtful; see the notes after them.", "substrate": {"formula": "ZnGa2S4", "space_group": "I-4", "lattice_lengths_A": [5.279, 5.279, 10.337], "face": "(100)", "cells_in_the_ending": 1, "outer_planes_before_relaxing": "S₂, ZnGa₂ at 1.4 Å, S₄ at 2.7 Å (the cut goes through a plane of S₄, and leaves it partly filled, with S₂)", "on_the_relaxed_bare_face": "each element's outermost atom lies at a depth of 0.0 Å for S, 1.2 Å for Ga and 1.7 Å for Zn", "hse06_gap_eV": 3.57, "r2scan_rvv10_gap_without_spin_orbit_coupling_eV": 2.95, "spin_orbit_coupling_included": true, "bare_ionisation_energy_eV": 7.73, "bare_electron_affinity_eV": 4.15}, "film": {"formula": "YMg", "space_group": "Pm-3m", "lattice_lengths_A": [3.802, 3.802, 3.802], "face": "(100)", "cells_in_the_ending": 1, "outer_planes_before_relaxing": "Y, Mg at 1.9 Å", "on_the_relaxed_bare_face": "each element's outermost atom lies at a depth of 0.0 Å for Y and 1.9 Å for Mg", "note": "The lattice lengths are the unstrained crystal's, and the bare levels the strained film's.", "bare_work_function_eV": 3.03}, "fit": "4 cells of YMg(100) on 1 of ZnGa₂S₄(100), with [011] along [010], in 54.6 Å² and 81 atoms; the film is strained by −1.8% and −3.9% in the plane and +4.0% along its normal", "values": {"electron_barrier_eV": 1.17, "hole_barrier_eV": 2.4, "work_of_separation_J_per_m2": 3.16, "shortest_distance_across_A": 2.57, "interface_dipole_eV": -2.29}, "standard_errors": {}, "definitions": {"electron_barrier_eV": "The substrate's conduction edge less the Fermi level.", "hole_barrier_eV": "The Fermi level less the substrate's valence edge.", "work_of_separation_J_per_m2": "The energy to part the interface into two relaxed slabs, with the film still strained.", "shortest_distance_across_A": "The shortest distance between an atom of the substrate and one of the film.", "interface_dipole_eV": "How far joining raises the film's levels against the substrate's, from where a common vacuum level puts them."}, "search": ["the learned potential PET-MAD, with D3's dispersion, relaxed 32 placings of 2 pairs of endings, and has a work of separation of 3.17 J/m² for this one", "ZnGa₂S₄ ends, before relaxing and in one cell of its face, in S₂, ZnGa₂ at 1.4 Å, S₄ at 2.7 Å (the cut goes through a plane of S₄, and leaves it partly filled, with S₂)", "YMg ends, before relaxing and in one cell of its face, in Y, Mg at 1.9 Å"], "other_endings": ["in the same DFT with YMg ending in Mg, Y at 1.9 Å, which ranks 1.20 J/m² behind: electron barrier 0.95 eV, hole barrier 2.62 eV, dipole −1.59 eV and work of separation 1.97 J/m², with a bare work function of 3.51 eV for YMg and Mg–S nearest across (its joined cell's furthest atom, of Ga, moved 3.49 Å; less sure, for a rearranged joined cell and the start of a reaction or of mixing)"], "bonding": "shortest distance across 2.57 Å (Mg–S, the film's atom first); contacts within 1.17 times their covalent radii and 0.7 Å of both atoms' shortest: Mg–S 3.7 per nm² at 2.57–2.58 Å, Y–S 22.0 per nm² at 2.63–3.31 Å, Y–Ga 7.3 per nm² at 2.78–2.99 Å, Y–Zn 3.7 per nm² at 2.83–2.89 Å", "structure": {"cell_A": [[5.279, 0.0, 0.0], [0.0, 10.337, 0.0], [0.0, 0.0, 48.0]], "symbols": "S S Zn Ga Ga S S S S Zn Ga Ga S S S S Zn Ga Ga S S S S Zn Ga Ga S S S S Zn Ga Ga S S S S Zn Ga Ga S S S S Zn Ga Ga S S Mg Y Mg Y Mg Y Mg Y Mg Y Mg Y Mg Y Mg Y Mg Y Mg Y Mg Y Mg Y Mg Y Mg Y Mg Y Mg Y", "substrate_atoms": 49, "positions_from_the_learned_potential_A": [[1.37, 1.21, 7.4], [3.92, 3.96, 7.51], [0.3, 0.4, 9.12], [4.95, 4.75, 9.23], [2.6, 2.52, 8.64], [3.95, 6.54, 10.15], [1.38, 8.98, 10.19], [1.37, 3.78, 10.24], [3.9, 1.4, 10.26], [2.62, 5.21, 11.58], [2.67, 10.33, 11.54], [0.02, 7.77, 11.55], [1.31, 1.34, 12.81], [4.01, 3.83, 12.85], [3.91, 8.98, 12.89], [1.33, 6.54, 12.95], [5.28, 0.0, 14.19], [5.28, 5.17, 14.19], [2.64, 2.58, 14.19], [3.94, 6.52, 15.45], [1.38, 8.98, 15.49], [1.26, 3.81, 15.53], [3.98, 1.36, 15.57], [2.64, 5.17, 16.83], [2.64, 0.0, 16.83], [5.28, 7.75, 16.83], [1.3, 1.36, 18.09], [4.02, 3.81, 18.13], [3.9, 8.98, 18.17], [1.34, 6.52, 18.21], [5.28, 0.0, 19.47], [5.28, 5.17, 19.47], [2.64, 2.58, 19.47], [3.93, 6.53, 20.69], [1.37, 8.98, 20.77], [1.3, 3.84, 20.84], [3.96, 1.38, 20.9], [2.73, 5.24, 22.15], [2.59, 0.04, 22.13], [5.23, 7.78, 22.08], [1.19, 0.97, 23.6], [3.89, 4.03, 23.86], [3.91, 9.03, 23.46], [1.16, 6.41, 23.44], [2.13, 8.06, 24.74], [4.08, 5.99, 25.26], [1.05, 3.34, 23.58], [1.41, 3.34, 26.19], [4.16, 0.73, 26.19], [4.15, 0.73, 40.6], [1.5, 0.73, 38.58], [4.14, 0.73, 36.6], [1.5, 0.73, 34.64], [4.14, 0.73, 32.67], [1.5, 0.72, 30.75], [4.13, 0.75, 28.75], [1.53, 0.65, 26.25], [4.15, 5.9, 40.6], [1.5, 5.9, 38.58], [4.14, 5.9, 36.6], [1.5, 5.9, 34.64], [4.14, 5.9, 32.67], [1.5, 5.92, 30.68], [4.12, 5.85, 28.69], [1.47, 5.99, 26.67], [1.51, 3.31, 40.6], [4.14, 3.31, 38.58], [1.51, 3.31, 36.6], [4.14, 3.31, 34.64], [1.5, 3.31, 32.67], [4.13, 3.32, 30.72], [1.47, 3.27, 28.79], [4.06, 3.34, 26.59], [1.51, 8.48, 40.6], [4.14, 8.48, 38.58], [1.51, 8.48, 36.6], [4.14, 8.48, 34.64], [1.5, 8.48, 32.67], [4.17, 8.47, 30.67], [1.58, 8.57, 28.68], [4.26, 8.44, 26.55]], "relaxed_positions_A": [[1.37, 1.21, 7.4], [3.92, 3.96, 7.51], [0.3, 0.4, 9.12], [4.95, 4.75, 9.23], [2.6, 2.52, 8.64], [3.95, 6.54, 10.15], [1.38, 8.98, 10.19], [1.37, 3.78, 10.24], [3.9, 1.4, 10.26], [2.62, 5.21, 11.58], [2.67, 10.33, 11.54], [0.02, 7.77, 11.55], [1.31, 1.34, 12.81], [4.01, 3.83, 12.85], [3.91, 8.98, 12.89], [1.33, 6.54, 12.95], [5.28, 0.0, 14.19], [5.28, 5.17, 14.19], [2.64, 2.58, 14.19], [3.94, 6.52, 15.45], [1.38, 8.98, 15.49], [1.26, 3.81, 15.53], [3.98, 1.36, 15.57], [2.64, 5.17, 16.83], [2.64, 0.0, 16.83], [5.28, 7.75, 16.83], [1.3, 1.36, 18.09], [4.02, 3.81, 18.13], [3.9, 8.98, 18.17], [1.34, 6.52, 18.21], [5.28, 0.0, 19.47], [5.28, 5.17, 19.47], [2.64, 2.58, 19.47], [3.93, 6.52, 20.69], [1.38, 8.99, 20.74], [1.31, 3.86, 20.81], [3.96, 1.38, 20.89], [2.74, 5.23, 22.19], [2.59, 0.03, 22.14], [5.24, 7.78, 22.06], [1.21, 0.94, 23.64], [3.92, 4.11, 23.94], [3.93, 9.03, 23.43], [1.17, 6.44, 23.41], [2.21, 8.0, 24.74], [4.1, 6.0, 25.35], [1.1, 3.33, 23.6], [1.4, 3.34, 26.22], [4.14, 0.7, 26.2], [4.12, 0.7, 40.64], [1.48, 0.7, 38.62], [4.12, 0.7, 36.64], [1.48, 0.7, 34.68], [4.12, 0.7, 32.71], [1.48, 0.68, 30.77], [4.13, 0.73, 28.77], [1.51, 0.67, 26.32], [4.12, 5.87, 40.64], [1.48, 5.87, 38.62], [4.12, 5.87, 36.64], [1.48, 5.87, 34.68], [4.12, 5.87, 32.71], [1.47, 5.9, 30.7], [4.1, 5.83, 28.7], [1.46, 5.99, 26.68], [1.48, 3.28, 40.64], [4.12, 3.28, 38.62], [1.48, 3.28, 36.64], [4.12, 3.28, 34.68], [1.48, 3.28, 32.71], [4.11, 3.31, 30.76], [1.44, 3.23, 28.8], [4.04, 3.3, 26.62], [1.48, 8.45, 40.64], [4.12, 8.45, 38.62], [1.48, 8.45, 36.64], [4.12, 8.45, 34.68], [1.48, 8.45, 32.71], [4.14, 8.42, 30.72], [1.54, 8.55, 28.75], [4.23, 8.45, 26.67]], "largest_force_eV_per_A": 0.016}, "notes_on_the_results": {"warnings": ["ZnGa₂S₄'s bare levels, and so the dipole, are those of its partly filled plane, and may be far from a real surface's. So may the line-up, where the crystals hardly bond.", "The joined cell has rearranged, moving an atom of Zn in ZnGa₂S₄ by 3.2 Å, and another search could end elsewhere.", "The crystals have begun to react or mix, and the values include that. These atoms have lost at least half of their shortest bonds to their own crystal, and are bonded to the other: 1 Ga of ZnGa₂S₄ (from S to Y) and 2 S of ZnGa₂S₄ (from Ga to Mg)."]}, "run_times": ["structure search with the learned potential PET-MAD and D3 (81 atoms): 213 s on 16 vCPUs (AMD EPYC).", "r²SCAN+rVV10 potentials and edges of a bulk crystal in our DFT code (7 atoms): 5 s on 16 vCPUs (AMD EPYC).", "HSE06 band edges of a bulk crystal in our DFT code (7 atoms): 12 s on 16 vCPUs (AMD EPYC).", "r²SCAN+rVV10 relaxation of a slab in our DFT code, 5 runs (32 to 81 atoms): 54 to 328 s each on 16 vCPUs (AMD EPYC, Intel Xeon).", "r²SCAN+rVV10 single point of a slab in our DFT code, 4 runs (32 to 81 atoms): 49 to 316 s each on 16 vCPUs (Intel Xeon).", "r²SCAN+rVV10 single point of a slab in our DFT code (32 atoms): 109 s on 16 vCPUs (Intel Xeon)."]}